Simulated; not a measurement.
{"formula": "S4Br2O15", "space_group": "P1", "property": "effective masses", "method": {"name": "r²SCAN+rVV10 without spin–orbit coupling or phonons, as the bare bands' conductivity masses, averaged over each edge's carriers at 300 K", "program": "The DFT code and BoltzTraP2 26.3.1", "known_error": "We have no test on bands as narrow as its holes', whose masses depend strongly on the functional, and whose real carriers often hop as small polarons, while in our tests the electrons' masses of 12 semiconductors were 8% off HSE06's."}, "notes": ["A carrier's mass is the harmonic mean over directions.", "The distance to the next band is the least at one k-point, among the states within 0.1 eV of the edge.", "Values are capped at 50 mₑ. A heavier mass is only rough, and the interpolation's noise can make it far too light.", "Coordinates of k are in the reciprocal axes of the conventional cell.", "The remaining notes are on the crystal's structure and ground state.", "The gap in r²SCAN+rVV10 is typically 20 to 30% too narrow, by our tests."], "values": {"electron_mass_mₑ": 1.5, "electron_masses_by_direction_mₑ": {"along b": 0.52, "at 15° from c": 24, "at 14° from the normal to the bc plane": "over 50"}, "electron_density_of_states_mass_mₑ": 6.7, "effective_density_of_conduction_states_at_300_K_per_cm3": 4.3e+20, "conduction_bottom_at": "near k = (−0.35, 0.5, 0.37)", "distance_to_the_next_conduction_band_eV": 0.4, "hole_mass_mₑ": 20, "hole_masses_by_direction_mₑ": {"along [10−1]": 7.6, "at 28° from [101]": "over 50", "at 2° from the normal to the ac plane": "over 50"}, "hole_density_of_states_mass_mₑ": 19, "effective_density_of_valence_states_at_300_K_per_cm3": 2.1e+21, "valence_top_at": "near k = (−0.11, 0.28, 0.36)", "distance_to_the_next_valence_band_eV": 0.18}, "structure": {"cell": {"a": 5.322, "b": 6.574, "c": 8.725, "alpha": 95.52, "beta": 94.21, "gamma": 108.46}, "sites": [["S", "1a", 0, 0, 0], ["S", "1a", 0.1665, 0.5193, 0.6301], ["S", "1a", 0.5753, 0.0433, 0.4188], ["S", "1a", 0.8228, 0.5541, 0.058], ["Br", "1a", 0.2985, 0.9935, 0.725], ["Br", "1a", 0.5236, 0.5792, 0.3347], ["O", "1a", 0.0525, 0.0742, 0.161], ["O", "1a", 0.0817, 0.5449, 0.0397], ["O", "1a", 0.1713, 0.532, 0.4603], ["O", "1a", 0.2528, 0.9613, 0.9455], ["O", "1a", 0.3022, 0.3819, 0.6886], ["O", "1a", 0.3203, 0.0164, 0.4914], ["O", "1a", 0.3949, 0.7574, 0.7107], ["O", "1a", 0.4775, 0.8257, 0.2846], ["O", "1a", 0.5836, 0.3827, 0.0082], ["O", "1a", 0.6171, 0.2109, 0.3204], ["O", "1a", 0.7884, 0.0284, 0.5205], ["O", "1a", 0.7801, 0.7534, 0.9782], ["O", "1a", 0.84, 0.6353, 0.2377], ["O", "1a", 0.8834, 0.1002, 0.8912], ["O", "1a", 0.9132, 0.5159, 0.6755]], "relaxed_in": "r²SCAN+rVV10", "starting_structure": "a guess, made by putting other elements into another crystal's structure, and relaxing or resizing it with learned potentials"}, "ground_state": {"method": "r²SCAN+rVV10", "program": "dft", "energy_above_hull_meV_per_atom": 37, "magnetic_order": "none"}, "notes_on_the_results": {"notes": ["The conduction band comes within 0.02 eV of its bottom at the zone-boundary point k = (0, 0.5, −0.5) too.", "Electrons, whose edge lies at a point near k = (−0.35, 0.5, 0.37): 0.52 mₑ along b, 24.0 at 15° from c and 120 at 14° from the normal to the bc plane, with a harmonic mean of 1.53. Their band comes within 0.02 eV of that edge at the zone-boundary point k = (0, 0.5, −0.5), where the gap counts as direct. Their density-of-states mass, with all bands and valleys, is 6.66 mₑ. At the edge's own wavevector, the next band lies 0.50 eV higher. Among the states within 0.1 eV of the edge, that vertical distance falls to about 0.40 eV.", "The valence band comes within 0.02 eV of its top at the zone-boundary point k = (0, 0.5, −0.5) too.", "Holes, whose edge lies at a point near k = (−0.11, 0.28, 0.36): 7.62 mₑ along [10−1], 69 at 28° from [101] and 380 at 2° from the normal to the ac plane, with a harmonic mean of 20.2. Their band comes within 0.02 eV of that edge at the zone-boundary point k = (0, 0.5, −0.5), where the gap counts as direct. Their density-of-states mass, with all bands and valleys, is 19.1 mₑ. At the edge's own wavevector, the next band lies 0.22 eV lower. Among the states within 0.1 eV of the edge, that vertical distance falls to about 0.18 eV."]}, "run_times": {"this_property": ["r²SCAN+rVV10 single point with band energies, 6 runs (21 atoms, 40 k-points): from 9 s (bands at 98 k-points) to 42 s (bands at 320 k-points) on 16 vCPUs, summing to 2.7 min.", "BoltzTraP2, band interpolation and Boltzmann transport (21 atoms, 6 bands, 626 irreducible k-points): 9 s on 4 vCPUs (AMD EPYC).", "Together these used 44 vCPU-minutes."]}}